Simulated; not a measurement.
{"property": "nucleation of a metal on a surface: a small cluster", "metal": "Pd", "atoms": 2, "substrate": "bare C54-TiSi₂(001)", "series": ["Pd clusters on bare C54-TiSi₂(001), by the number of atoms", "Clusters of 2 atoms on bare C54-TiSi₂(001), by the metal", "Clusters of 2 Pd atoms, by the substrate"], "slab": "The slab was cut from the bulk crystal, with 4 atomic layers. The lowest 2 are held at the bulk's places. Its cell has 96 atoms. This four-layer slab takes a slight (2×1) distortion, which is calculated and not a measured one. This clean face is only metastable. ", "method": "Plane-wave PAW DFT, with a dipole correction, a 3×3 k-mesh and 0.15 eV of Gaussian smearing, from which the energies are extrapolated to none. r²SCAN+rVV10 (cutoff 450 eV) chose the structures. RPBE (420 eV) and PBEsol (420 eV) relaxed those again wherever they give a value, with no wider search. All are on r²SCAN+rVV10's lattice. In the DFT code each final energy had a search for lower electronic states with collinear spins, which doesn't try every magnetic order. There is no spin–orbit, zero-point or thermal term, and no vibrations were calculated. The free atom is in each method's lowest state, which needn't be the real atom's.", "search": "The learned potentials PET-MAD-S v1.6.0 and PET-OMat-S v1.0.0 (with D3) and a third one relaxed 486 random, grown and altered starts, some of them as deep as the lone adatom, and any that split or came within 4.3 Å of its periodic image was dropped. r²SCAN+rVV10 at 450 eV on a 2×2 k-mesh shifted off Γ began to relax 14 of their low structures, and went on with 3, of which 2 had the full settings. A potential also chose some of the relaxations' steps, but every structure here ends on DFT's own forces (at most 0.06 eV/Å, or 0.08 in the other relaxed methods). The lone adatom was relaxed from a structure that another search had found.", "definitions": "On the learned potentials most of this metal's clusters break bonds of this surface, so flat and heaped ones aren't compared. The energies are of the lowest structure that was met by relaxing clusters onto the surface, and include any reaction, so the binding against free atoms is only a lower bound. A positive binding is a gain.", "known_errors": "This method missed our own marks against measurements. In r²SCAN+rVV10, dimers' binding on metals had a median error of 47% (0.09 eV; always guessing the measured median gives 34%), too strong in 6 of 14, with the right sign in 10 of 11 changes over 0.1 eV. Lone atoms' binding, nearly all on metals, had a median error of 26% (0.53 eV; always guessing the measured median gives 15%), too strong in 21 of 26, with the right sign in 48 of 62 changes over 0.1 eV. Whether the flat cluster of six is the lower gave the observed wetting in 50 of 59 pairs, and wrongly said 'wets' in 9 and 'does not wet' in 0, while guessing that metals alone are wetted gets 50. No nitride, silica or passivated face was among these. A search of twice the effort from another seed, on 5 random pairs of this sort, ended over 0.1 eV lower for 3 of 10 structures and as much higher for 1 (by at most 0.6 eV, or 4% of that one's binding against free atoms).", "doubts": ["Bulk Pd is magnetic in r²SCAN+rVV10 and RPBE, which the real metal isn't.", "Some of these results are doubtful; see the notes after them."], "energies_eV": {"binding per atom, against lone adatoms": {"r²SCAN+rVV10": -0.71, "RPBE": -0.41, "PBEsol": -0.24}, "energy per atom over the bulk metal": {"r²SCAN+rVV10": -0.94, "RPBE": -0.94, "PBEsol": -0.74}, "binding per atom, against free atoms": {"r²SCAN+rVV10": 5.38, "RPBE": 4.03, "PBEsol": 5.19}}, "agreement_on_the_sign": {"binding per atom, against lone adatoms": "all 3 methods agree"}, "structures_in_r²SCAN+rVV10": {"surface_cell_ang": [[12.55, 0.0], [-1.76, 12.49]], "lowest": {"shape": "a line", "distances_between_neighbours_ang": [3.09], "each_atom's_nearest_in_the_slab_ang": ["Si 2.38, Si 2.39, Ti 2.55", "Si 2.34, Si 2.35, Si 2.44"], "heights_over_the_clean_slab's_highest_atom_but_H_ang": [1.4, 0.62], "slab_bonds_parted": {"Si–Si": 7, "Si–Ti": 4, "Ti–Ti": 1}, "largest_move_of_a_slab_atom_but_H_ang": 1.62, "bader_charge_e": -1.5, "atoms'_Hirshfeld_moments_muB": [0.0, 0.0], "moment_of_the_cell_muB": 0.0, "work_function_eV": 4.12, "binding_within_the_cluster_lifted_off_and_frozen_eV": 0.82, "binding_of_that_frozen_cluster_to_the_slab_eV": 9.94, "distance_to_its_periodic_image_ang": 10.0, "atoms_from_its_middle_ang": ["Pd -0.41 -1.44 0.39", "Pd 0.41 1.44 -0.39"], "nearest_slab_atoms_ang": ["Si -1.68 2.13 -1.18", "Si 1.18 -0.64 -1.19", "Si -1.68 -3.13 -0.71", "Si 1.34 3.61 -0.97", "Ti -2.13 -0.36 -1.16", "Ti 1.01 -3.29 -1.12", "Ti -0.23 0.68 -3.19", "Si 1.61 2.63 -3.14", "Ti 3.53 0.58 -1.12"]}}, "lone_adatom": {"binding_against_the_free_atom_eV": {"r²SCAN+rVV10": 6.09, "RPBE": 4.44, "PBEsol": 5.42}, "in_r²SCAN+rVV10": {"each_atom's_nearest_in_the_slab_ang": ["Si 2.33, Si 2.37, Si 2.43"], "heights_over_the_clean_slab's_highest_atom_but_H_ang": [0.49], "slab_bonds_parted": {"Si–Si": 8, "Si–Ti": 7, "Ti–Ti": 2}, "largest_move_of_a_slab_atom_but_H_ang": 1.91, "bader_charge_e": -0.78, "atoms'_Hirshfeld_moments_muB": [0.0], "moment_of_the_cell_muB": 0.0, "work_function_eV": 4.24}}, "free_atom's_unpaired_electrons": {"r²SCAN+rVV10": 0.0, "RPBE": 0.0, "PBEsol": 0.0}, "bulk_metal_cohesive_energy_eV": {"r²SCAN+rVV10": 4.44, "RPBE": 3.09, "PBEsol": 4.44}, "clean_slab_in_r²SCAN+rVV10": {"work_function_eV": 3.84}, "notes_on_the_results": {"doubts": ["Under the lone adatom, a slab atom over 4.5 Å away moved by 1.6 Å, so its energy may include a change of the surface itself.", "Under the lowest cluster, a slab atom over 4.5 Å away moved by 1.3 Å, so its energy may include a change of the surface itself.", "On the learned potentials, bonds of the slab parted under 91% of the clusters of four that were let down on it. Such structures are many, so a lower one may well have been missed, for the lone adatom too."]}, "run_times": ["relaxations with a learned potential, and not DFT, 3 runs (97 to 98 atoms): 3 to 10 s each on one shared H100.", "search for a cluster's structures on the learned potential PET-MAD-S v1.6.0, 2 runs (97 to 98 atoms): 210 to 582 s each on 8 vCPUs (Intel Xeon).", "search for a cluster's structures on the learned potential PET-OMat-S v1.0.0, 2 runs (97 to 98 atoms): 127 to 432 s each on 8 vCPUs (AMD EPYC).", "r²SCAN+rVV10 points of a first look at a cluster, in the DFT code, 7 runs (97 to 98 atoms): 10 to 16 s each on one H100.", "r²SCAN+rVV10 points of a first look at a cluster (first steps chosen on PET-MAD-S v1.6.0, corrected to them), in the DFT code, 6 runs (97 to 98 atoms): 19 to 29 s each on one H100.", "r²SCAN+rVV10 points of a first look at a cluster (first steps chosen on PET-OMat-S v1.0.0, corrected to them), in the DFT code, 8 runs (97 to 98 atoms): 17 to 28 s each on one H100.", "r²SCAN+rVV10 points that relax a cluster (first steps chosen on PET-MAD-S v1.6.0, corrected to them), in the DFT code, 3 runs (97 to 98 atoms): 16 to 27 s each on one H100.", "r²SCAN+rVV10 points that relax a cluster, with the search for lower states (first steps chosen on PET-MAD-S v1.6.0, corrected to them), in the DFT code, 2 runs (97 to 98 atoms): 56 to 75 s each on one H100.", "search for a cluster's structures at the lone adatom's depth, on the learned potential PET-MAD-S v1.6.0, 2 runs (98 atoms): 127 to 227 s each on 16 vCPUs (AMD EPYC, Intel Xeon).", "search for a cluster's structures at the lone adatom's depth, on the learned potential PET-OMat-S v1.0.0, 2 runs (98 atoms): 82 to 104 s each on 16 vCPUs (Intel Xeon).", "r²SCAN+rVV10 points that relax a cluster (first steps chosen on PET-OMat-S v1.0.0, corrected to them), in the DFT code (98 atoms): 20 s on one H100.", "r²SCAN+rVV10 points that relax a cluster, with the search for lower states (first steps chosen on PET-OMat-S v1.0.0, corrected to them), in the DFT code (98 atoms): 68 s on one H100.", "RPBE points that relax a cluster, with the search for lower states (first steps chosen on PET-OMat-S v1.0.0, corrected to them), in the DFT code (98 atoms): 37 s on one H100.", "PBEsol points that relax a cluster, with the search for lower states (first steps chosen on PET-OMat-S v1.0.0, corrected to them), in the DFT code (98 atoms): 54 s on one H100.", "r²SCAN+rVV10 single points of a cluster lifted off its slab, with the search for lower states, in the DFT code (2 atoms): 11 s on one H100.", "r²SCAN+rVV10 relaxation of a clean slab (96 atoms): 940 s on 16 vCPUs (AMD EPYC).", "test of whether clusters break a slab's bonds, on the learned potential PET-MAD-S v1.6.0 (100 atoms): 358 s on 4 vCPUs (AMD EPYC).", "test of whether clusters break a slab's bonds, on the learned potential PET-OMat-S v1.0.0 (100 atoms): 189 s on 4 vCPUs (AMD EPYC).", "drawing of a cluster's random starts, 5 runs (97 to 99 atoms): 5 to 7 s each on 4 vCPUs (AMD EPYC).", "RPBE relaxation of a clean slab, 2 runs (96 atoms): 62 to 275 s each on 16 vCPUs (AMD EPYC).", "RPBE points that relax a cluster, with the search for lower states (first steps chosen on PET-MAD-S v1.6.0, corrected to them), in the DFT code (97 atoms): 46 s on one H100.", "PBEsol relaxation of a clean slab, 2 runs (96 atoms): 104 to 673 s each on 16 vCPUs (Intel Xeon).", "PBEsol points that relax a cluster, with the search for lower states (first steps chosen on PET-MAD-S v1.6.0, corrected to them), in the DFT code (97 atoms): 43 s on one H100.", "r²SCAN+rVV10 points that relax a cluster, with the search for lower states, in the DFT code (97 atoms): 41 s on one H100.", "RPBE points that relax a cluster, with the search for lower states, in the DFT code (97 atoms): 28 s on one H100.", "PBEsol points that relax a cluster, with the search for lower states, in the DFT code (97 atoms): 27 s on one H100.", "r²SCAN+rVV10 single point of a clean slab, with the search for lower states, in the DFT code (96 atoms): 732 s on 16 vCPUs (AMD EPYC).", "r²SCAN+rVV10 states of a free atom in the DFT code (1 atoms): 108 s on 8 vCPUs (AMD EPYC).", "r²SCAN+rVV10 relaxation of a bulk metal in the DFT code (1 atoms): 9 s on 8 vCPUs (AMD EPYC).", "RPBE single point of a clean slab, with the search for lower states, in the DFT code (96 atoms): 512 s on 16 vCPUs (AMD EPYC).", "RPBE states of a free atom in the DFT code (1 atoms): 18 s on 8 vCPUs (AMD EPYC).", "RPBE relaxation of a bulk metal in the DFT code (1 atoms): 12 s on 8 vCPUs (AMD EPYC).", "PBEsol single point of a clean slab, with the search for lower states, in the DFT code (96 atoms): 414 s on 16 vCPUs (Intel Xeon).", "PBEsol states of a free atom in the DFT code (1 atoms): 14 s on 8 vCPUs (AMD EPYC).", "PBEsol relaxation of a bulk metal in the DFT code (1 atoms): 7 s on 8 vCPUs (AMD EPYC)."]}